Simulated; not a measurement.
{"formula": "FrCr3S5", "space_group": "C2/m", "property": "Bader charges", "method": {"name": "r²SCAN, with Bader's analysis of the density", "program": "our DFT code", "known_error": "In our tests on over 100 crystals, our DFT code's and VASP's mean charges of an element differed by 0.01 e in the median, and by about 0.3 e at most, in perchlorates, where our DFT code's match a calculation with all the electrons."}, "notes": ["Sites are numbered by element in the order of the structure's list, and are given only where an element's atoms differ by 0.05 e or more.", "A Bader charge is not an oxidation state: in a salt it's usually smaller, and in an alloy it also counts how the atoms share the space.", "Our own script averages the atoms' charges, and gives any maximum of the density on a bond between two like atoms of a non-metal or metalloid to those atoms.", "The values leave out spin–orbit coupling.", "The remaining notes are on the crystal's structure and ground state.", "Nearly all the compounds of Fr from which the hull is built are copies of like elements' compounds, so a missing competing phase is likelier than usual.", "r²SCAN can choose the wrong magnetic order, or give one to a crystal that really has none."], "caution": "The crystal's structure or ground state is in some doubt; see the notes after the results.", "structure": {"cell": {"a": 20.104, "b": 3.578, "c": 12.267, "beta": 122.93}, "sites": [["Fr", "4i", 0.2463, 0, 0.3423], ["Cr", "2a", 0, 0, 0], ["Cr", "2c", 0, 0, 0.5], ["Cr", "4i", 0.336, 0, 0.109], ["Cr", "4i", 0.4919, 0, 0.7385], ["S", "4i", 0.0795, 0, 0.9009], ["S", "4i", 0.0813, 0, 0.4071], ["S", "4i", 0.2396, 0, 0.884], ["S", "4i", 0.426, 0, 0.8502], ["S", "4i", 0.4257, 0, 0.349]], "relaxed_in": "r²SCAN", "starting_structure": "a guess, made by putting other elements into another crystal's structure, with its cell estimated from like compounds, by learned potentials and a fit to DFT's volumes"}, "values": {"mean_charges_e": {"Fr": 0.82, "Cr": 1.4, "S": -1.01}, "charges_of_unlike_sites_e": {"S1": -1.04, "S2": -1.01, "S3": -0.93, "S4": -1.02, "S5": -1.02}, "mean_basin_volumes_Å3": {"Fr": 35.3, "Cr": 9.8, "S": 24.1}}, "ground_state": {"method": "r²SCAN", "program": "our DFT code", "energy_above_hull_meV_per_atom": 0, "magnetic_order": "ferrimagnetic"}, "notes_on_the_results": {"notes": ["The remaining notes are on the crystal's structure and ground state.", "Without a U, the gap in r²SCAN of a compound with moments on an open d shell can be several times too narrow."]}, "run_times": {"this_property": ["Our DFT code, r²SCAN single point with Bader charges (18 atoms, 135 k-points, spin-polarised): 65 s on 16 vCPUs (Intel Xeon)."]}}